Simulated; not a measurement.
{"formula": "Cs3NbOS3", "space_group": "R3m", "property": "effective masses", "method": {"name": "r²SCAN+rVV10 without spin–orbit coupling or phonons, as the bare bands' conductivity masses, averaged over each edge's carriers at 300 K", "program": "The DFT code and BoltzTraP2 26.3.1", "known_error": "In our tests against HSE06 with spin–orbit coupling, r²SCAN's mean masses were 8% off for the electrons of 12 semiconductors and 13% off for the holes of nine, which were mostly too light."}, "notes": ["A carrier's mass is the harmonic mean over directions.", "The distance to the next band is the least at one k-point, among the states within 0.1 eV of the edge.", "Coordinates of k are in the reciprocal axes of the conventional cell.", "The remaining notes are on the crystal's structure and ground state.", "The gap in r²SCAN+rVV10 is typically 20 to 30% too narrow, by our tests."], "structure": {"cell": {"a": 11.273, "c": 7.121}, "sites": [["Cs", "9b", 0.1381, 0.8619, 0], ["Nb", "3a", 0, 0, 0.5943], ["O", "3a", 0, 0, 0.8443], ["S", "9b", 0.1134, 0.8866, 0.4992]], "relaxed_in": "r²SCAN+rVV10", "starting_structure": "a guess, made by putting other elements into another crystal's structure, and relaxing or resizing it with learned potentials"}, "values": {"electron_mass_mₑ": 1.8, "electron_masses_by_direction_mₑ": {"in the ab plane": 1.4, "along c": 4.4}, "electron_density_of_states_mass_mₑ": 3.3, "effective_density_of_conduction_states_at_300_K_per_cm3": 1.5e+20, "conduction_bottom_at": "zone-boundary point k = (0, 1, 0.5)", "distance_to_the_next_conduction_band_eV": 0.0, "hole_mass_mₑ": 2.2, "hole_masses_by_direction_mₑ": {"in the ab plane": 1.7, "along c": 4.2}, "hole_density_of_states_mass_mₑ": 2.1, "effective_density_of_valence_states_at_300_K_per_cm3": 7.6e+19, "valence_top_at": "zone-boundary point k = (0, 1, 0.5)", "distance_to_the_next_valence_band_eV": 0.17}, "ground_state": {"method": "r²SCAN+rVV10", "program": "dft", "energy_above_hull_meV_per_atom": 0, "magnetic_order": "none"}, "notes_on_the_results": {"notes": ["Two bands meet at the conduction bottom, to within 5 meV."]}, "run_times": {"this_property": ["r²SCAN+rVV10 single point with band energies (8 atoms, 32 k-points, bands at 32 k-points): 13 s on 4 vCPUs (AMD EPYC).", "r²SCAN+rVV10 single point with band energies, 4 runs (8 atoms, 32 k-points): from 8 s (bands at 163 k-points) to 17 s (bands at 320 k-points) on 16 vCPUs (AMD EPYC), summing to 48 s.", "BoltzTraP2, band interpolation and Boltzmann transport (8 atoms, 5 bands, 280 irreducible k-points): 5 s on 4 vCPUs (Intel Xeon).", "Together these used 14 vCPU-minutes."]}}